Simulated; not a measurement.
{"formula": "Ba3LaInS6", "space_group": "R-3c", "property": "dielectric response", "method": {"name": "r²SCAN perturbation theory for the field, and r²SCAN+rVV10 finite displacements for the vibrations, at 0 K", "program": "dft", "known_error": "In our tests against measurements, in r²SCAN, electronic permittivities of main-group and closed-shell compounds were typically 4% too high (65 crystals), and static ones under 20 were 4% off (85, mostly measured at room temperature)."}, "notes": ["The indices and the reflectance, at normal incidence, hold well below the gap and above the vibrations, and the polarisability is by Clausius and Mossotti's relation. A single permittivity is a mean over directions, and the single index and the reflectance follow from the mean electronic permittivity. The principal indices are listed lowest first, and the birefringence is their spread.", "Tensors have x along a and y in the plane of a and b, and a Born tensor is that of the atom at its site's listed position, with a row for each direction of the field.", "The listed frequencies are harmonic, at Γ and transverse, with each degenerate set given once. Stability away from Γ wasn't calculated.", "The remaining notes are on the crystal's structure and ground state.", "The gap in r²SCAN+rVV10 is typically 20 to 30% too narrow, by our tests."], "structure": {"cell": {"a": 12.141, "c": 14.146}, "sites": [["Ba", "18e", 0.3788, 0, 0.25], ["La", "6a", 0, 0, 0.25], ["In", "6b", 0, 0, 0], ["S", "36f", 0.0274, 0.1869, 0.388]], "relaxed_in": "r²SCAN+rVV10", "starting_structure": "a guess, made by putting other elements into another crystal's structure, and relaxing or resizing it with learned potentials"}, "values": {"static_permittivity": 14.9, "electronic_permittivity": 5.42, "ionic_permittivity": 9.46, "refractive_index": 2.33, "principal_refractive_indices": [2.291, 2.291, 2.398], "birefringence": 0.107, "reflectance_below_the_gap": 0.159, "electronic_polarisability_Å3_per_formula_unit": 42.8, "static_permittivity_tensor": [[13.9, 0, 0], [0, 13.9, 0], [0, 0, 16.8]], "electronic_permittivity_tensor": [[5.25, 0, 0], [0, 5.25, 0], [0, 0, 5.75]], "born_charges_e": [{"site": "Ba", "mean": 2.76, "tensor": [[2.78, 0, 0], [0, 3.03, 0.45], [0, 0.23, 2.47]]}, {"site": "La", "mean": 3.71, "tensor": [[2.68, 0, 0], [0, 2.68, 0], [0, 0, 5.78]]}, {"site": "In", "mean": 3.33, "tensor": [[3.07, 0.07, 0], [-0.07, 3.07, 0], [0, 0, 3.86]]}, {"site": "S", "mean": -2.55, "tensor": [[-2.16, 0.41, -0.06], [0.29, -2.66, 0], [0, -0.16, -2.84]]}], "infrared_active_frequencies_cm-1": [76, 77, 80, 90, 93, 106, 117, 132, 157, 160, 166, 177, 218, 226, 236, 259, 263], "permittivity_that_each_adds": [0.01, 0.01, 0.01, 0.01, 0.14, 0.29, 2.06, 0.08, 0.55, 1.41, 0.43, 3.04, 0.0, 1.15, 0.02, 0.24, 0.0], "other_optical_frequencies_cm-1": [58, 70, 73, 76, 87, 88, 89, 113, 126, 129, 136, 140, 153, 156, 176, 190, 215, 231, 233, 234, 253, 265, 286, 299, 305], "highest_polar_longitudinal_frequency_cm-1": 299}, "ground_state": {"method": "r²SCAN+rVV10", "program": "dft", "energy_above_hull_meV_per_atom": 0, "magnetic_order": "none"}, "notes_on_the_results": {"notes": ["Of the 9.46 that the ions add to the mean permittivity, 3.04 comes from the vibration at 177 cm⁻¹ (kinetic energy 69% S and 23% In), 2.06 from that at 117 cm⁻¹ (58% Ba, 22% In and 18% S) and 1.41 from that at 160 cm⁻¹ (75% S and 17% In). The lowest vibration that adds 0.1 or more is at 93 cm⁻¹ (48% La and 38% In), and adds 0.14. The polar vibrations' mean frequency, weighted by what each adds and taken over inverse squares, is 151 cm⁻¹.", "The lowest optical vibration's kinetic energy is 49% La, 35% Ba and 16% S, and the highest one's 100% S.", "The structure's symmetry forbids piezoelectricity."]}, "run_times": {"this_property": ["r²SCAN+rVV10 finite-difference Γ-point phonons with their ground state (22 atoms, 32 k-points): 1.8 min on 16 vCPUs (AMD EPYC).", "r²SCAN DFPT permittivity and Born charges with their ground state (22 atoms, 32 k-points, further k-points of its own for the field's response): 25 s on 16 vCPUs (AMD EPYC).", "Together these used 35 vCPU-minutes."]}}